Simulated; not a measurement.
{"series": "The (0001) films of Co (hcp), with N on the upper face", "what_changes": "the thickness", "about": "These values are gathered from the members' own records, and the series may have further members that aren't given here. A pair of members is compared in the methods that have both. The methods disagree on it if two put it in opposite orders, each by more than any stated margin, and it's otherwise too close to tell if one is within that margin. Signs are counted likewise. A percentage is null where the mean size is within the margin. Agreement between methods doesn't show that they're right.", "quantities": [{"quantity": "the ballistic conductance per area along [11-20], in 1/(fΩ m²)", "methods_and_checks": ["Plane-wave DFT in VASP, for perfect, free-standing cuts through the crystal, relaxed in PBEsol, and scaled to each other method's lattice. The cover has one atom in every 2 repeats of the bare film, or 9.6 per nm². It's perfectly ordered, so it changes the bands but scatters nothing. Its atoms lie 2.5 Å apart, in rows that are 4.3 Å apart and run at 60° to [11-20] and 30° to [1-100]. Sizes are nominal. The ballistic conductance counts the open channels at 300 K, and isn't a resistivity. It hasn't been checked against measurements."], "members": [{"member": "0.79 nm, of Co8N", "note": "A start with moments didn't settle or gave no result, so a lower magnetic state may be missed.", "PBEsol": 1.05, "r²SCAN": 0.801, "RPBE": 0.955}, {"member": "1.19 nm, of Co12N", "note": "Of the bare film. A start with moments didn't settle or gave no result, so a lower magnetic state may be missed.", "PBEsol": 0.931, "r²SCAN": 0.779, "RPBE": 0.857}], "agreement": {"margin": 0.03, "all methods": {"on_each_member's_sign": {"agree": 2, "disagree": 0}, "on_each_pair's_order": {"agree": 0, "disagree": 0, "too_close_to_tell": 1}}, "r²SCAN against PBEsol": {"on_each_member's_sign": {"agree": 2, "disagree": 0}, "on_each_pair's_order": {"agree": 0, "disagree": 0, "too_close_to_tell": 1}, "mean_difference": -0.201, "mean_absolute_difference_as_percent_of_the_mean_size": 20.2, "mean_absolute_difference_in_changes_between_members_as_percent_of_their_mean_size": 81.5}, "RPBE against PBEsol": {"on_each_member's_sign": {"agree": 2, "disagree": 0}, "on_each_pair's_order": {"agree": 1, "disagree": 0}, "mean_difference": -0.0845, "mean_absolute_difference_as_percent_of_the_mean_size": 8.5, "mean_absolute_difference_in_changes_between_members_as_percent_of_their_mean_size": 17.6}}}, {"quantity": "the ballistic conductance per area along [1-100], in 1/(fΩ m²)", "methods_and_checks": ["Plane-wave DFT in VASP, for perfect, free-standing cuts through the crystal, relaxed in PBEsol, and scaled to each other method's lattice. The cover has one atom in every 2 repeats of the bare film, or 9.6 per nm². It's perfectly ordered, so it changes the bands but scatters nothing. Its atoms lie 2.5 Å apart, in rows that are 4.3 Å apart and run at 60° to [11-20] and 30° to [1-100]. Sizes are nominal. The ballistic conductance counts the open channels at 300 K, and isn't a resistivity. It hasn't been checked against measurements."], "members": [{"member": "0.79 nm, of Co8N", "note": "A start with moments didn't settle or gave no result, so a lower magnetic state may be missed.", "PBEsol": 1.08, "r²SCAN": 0.858, "RPBE": 0.988}, {"member": "1.19 nm, of Co12N", "note": "Of the bare film. A start with moments didn't settle or gave no result, so a lower magnetic state may be missed.", "PBEsol": 1.01, "r²SCAN": 0.867, "RPBE": 0.927}], "agreement": {"margin": 0.03, "all methods": {"on_each_member's_sign": {"agree": 2, "disagree": 0}, "on_each_pair's_order": {"agree": 0, "disagree": 0, "too_close_to_tell": 1}}, "r²SCAN against PBEsol": {"on_each_member's_sign": {"agree": 2, "disagree": 0}, "on_each_pair's_order": {"agree": 0, "disagree": 0, "too_close_to_tell": 1}, "mean_difference": -0.183, "mean_absolute_difference_as_percent_of_the_mean_size": 17.5, "mean_absolute_difference_in_changes_between_members_as_percent_of_their_mean_size": 112.9}, "RPBE against PBEsol": {"on_each_member's_sign": {"agree": 2, "disagree": 0}, "on_each_pair's_order": {"agree": 1, "disagree": 0}, "mean_difference": -0.0875, "mean_absolute_difference_as_percent_of_the_mean_size": 8.4, "mean_absolute_difference_in_changes_between_members_as_percent_of_their_mean_size": 12.9}}}, {"quantity": "the adsorption energy over half a molecule, in eV", "methods_and_checks": ["Plane-wave DFT in VASP, for perfect, free-standing cuts through the crystal, relaxed in PBEsol, and scaled to each other method's lattice. The cover has one atom in every 2 repeats of the bare film, or 9.6 per nm². It's perfectly ordered, so it changes the bands but scatters nothing. Its atoms lie 2.5 Å apart, in rows that are 4.3 Å apart and run at 60° to [11-20] and 30° to [1-100]. Sizes are nominal. The ballistic conductance counts the open channels at 300 K, and isn't a resistivity. It hasn't been checked against measurements."], "members": [{"member": "0.79 nm, of Co8N", "note": "A start with moments didn't settle or gave no result, so a lower magnetic state may be missed.", "PBEsol": -0.3, "r²SCAN": 0.32, "RPBE": 0.39}, {"member": "1.19 nm, of Co12N", "note": "Of the bare film. A start with moments didn't settle or gave no result, so a lower magnetic state may be missed.", "PBEsol": -0.33, "r²SCAN": 0.3, "RPBE": 0.35}], "agreement": {"margin": 0.03, "all methods": {"on_each_member's_sign": {"agree": 0, "disagree": 2}, "on_each_pair's_order": {"agree": 0, "disagree": 0, "too_close_to_tell": 1}}, "r²SCAN against PBEsol": {"on_each_member's_sign": {"agree": 0, "disagree": 2}, "on_each_pair's_order": {"agree": 0, "disagree": 0, "too_close_to_tell": 1}, "mean_difference": 0.625, "mean_absolute_difference_as_percent_of_the_mean_size": 198.4, "mean_absolute_difference_in_changes_between_members_as_percent_of_their_mean_size": 33.3}, "RPBE against PBEsol": {"on_each_member's_sign": {"agree": 0, "disagree": 2}, "on_each_pair's_order": {"agree": 0, "disagree": 0, "too_close_to_tell": 1}, "mean_difference": 0.685, "mean_absolute_difference_as_percent_of_the_mean_size": 217.5, "mean_absolute_difference_in_changes_between_members_as_percent_of_their_mean_size": 33.3}}}]}